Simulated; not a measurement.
{"property": "segregation of a dopant, solute or vacancy to a planar fault", "host": "Pt", "host_structure": "fcc", "fault": "top of the slip by 1/6[1 1 -2] on (1 1 1)", "guest": "Hf on a site of Pt", "series": ["Guests on sites of Pt at the top of the slip by 1/6[1 1 -2] on (1 1 1) in fcc Pt"], "definition": "A segregation energy is that of the cell with the guest at a site, less that with it at the reference, 10.3 Å from the fault's middle. A negative one means that the fault binds the guest. The crystal has slipped by 0.88 of the vector, where its energy is highest, so a negative one lowers the barrier to slip.", "method": "r²SCAN in our DFT code, with plane waves and PAW, in a fixed periodic cell of 120 sites, in which the faults lie 23 Å apart and the guest 9.7 Å from its images. The learned potential PET-MAD, which knows no charge, relaxed 15 starts, with the guest or its neighbours pushed off each site. r²SCAN relaxed every atom, from each ideal site, keeping each start's symmetry, with each atomic plane's centre held sideways. The plane waves faded out smoothly about a cutoff of 570 eV, with Gaussian smearing of 0.2 eV, and energies are taken to zero width. It was relaxed on 4×4×1 k-points, and its energy is on 7×7×2. Our DFT code's search for lower electronic states ran on each final structure, on the coarser mesh, and included magnetic ones. PBEsol and RPBE repeated the main sites as single points on r²SCAN's structures, at 330 and 330 eV. The structures were scaled by 0.994 for PBEsol and 1.013 for RPBE, which brings the pure host to that functional's own volume. As one of a random few per cent, r²SCAN's single points were repeated in VASP 6.6.1, at 520 eV and from our DFT code's moments, on the coarser mesh and with our DFT code's change to the finer one added. There is no spin–orbit coupling, and no vibration or temperature. Neighbours are listed out to 3.40 Å, or to 1.22 times the nearest one's distance if that is more.", "known_errors": "These segregation energies haven't been checked against measurements. Wider or longer cells, or denser k-meshes, moved the energies of ten substitutional solutes in nonmagnetic elemental metals by 0.005 eV (5%) on average, and at most by 0.02. Larger cells weren't tried in compounds. A search with three times the starts and no symmetry changed one of 13 cases drawn at random, none of them an interstitial, by over 0.01 eV. That was Ni in TiN, by 0.06, which can leave its site in several directions. A metal's expansion is an estimate, corrected by the finer mesh's stress and a guessed stiffness, and can differ by 0.05 Å from its relaxed structure's.", "segregation_energy_on_the_site_nearest_the_fault's_middle_eV": {"r2SCAN": -0.103, "PBEsol": -0.114, "RPBE": -0.098, "r2SCAN in VASP": -0.097}, "agreement": "The methods agree on the sign. They span 0.017, or 17% of their mean size.", "lowest_site_near_the_fault": {"height_ang": -3.47, "segregation_energy_eV": {"r2SCAN": -0.136, "PBEsol": -0.135, "RPBE": -0.122, "r2SCAN in VASP": -0.131}}, "sites": [{"height_ang": -1.17, "segregation_energy_eV": {"r2SCAN": -0.103, "PBEsol": -0.114, "RPBE": -0.098, "r2SCAN in VASP": -0.097}, "r2SCAN": {"without_the_guest": {"neighbours_ang": "8 Pt at 2.787, 3 Pt at 2.806, 1 Pt at 2.950", "bader_charge_e": -0.01}, "neighbours_ang": "2 Pt at 2.763, 2 Pt at 2.771, 2 Pt at 2.777, 2 Pt at 2.798, 1 Pt at 2.804, 2 Pt at 2.813, 1 Pt at 2.874", "move_off_the_site_ang": 0.06, "bader_charge_e": 2.0, "segregation_on_the_coarser_mesh_eV": -0.095}}, {"height_ang": -3.47, "segregation_energy_eV": {"r2SCAN": -0.136, "PBEsol": -0.135, "RPBE": -0.122, "r2SCAN in VASP": -0.131}, "r2SCAN": {"without_the_guest": {"neighbours_ang": "3 Pt at 2.782, 6 Pt at 2.787, 3 Pt at 2.806", "bader_charge_e": 0.01}, "neighbours_ang": "4 Pt at 2.770, 4 Pt at 2.777, 1 Pt at 2.782, 3 Pt at 2.805", "move_off_the_site_ang": 0.07, "bader_charge_e": 2.01, "segregation_on_the_coarser_mesh_eV": -0.135}}, {"height_ang": -5.74, "segregation_energy_eV": {"r2SCAN": -0.046}, "r2SCAN": {"without_the_guest": {"neighbours_ang": "6 Pt at 2.784, 6 Pt at 2.787", "bader_charge_e": 0.0}, "neighbours_ang": "3 Pt at 2.766, 7 Pt at 2.774, 2 Pt at 2.778", "move_off_the_site_ang": 0.01, "bader_charge_e": 2.0, "segregation_on_the_coarser_mesh_eV": -0.053}}, {"height_ang": -8.01, "segregation_energy_eV": {"r2SCAN": -0.006}, "r2SCAN": {"without_the_guest": {"neighbours_ang": "12 Pt at 2.786", "bader_charge_e": 0.0}, "neighbours_ang": "10 Pt at 2.773, 2 Pt at 2.776", "move_off_the_site_ang": 0.01, "bader_charge_e": 2.0, "segregation_on_the_coarser_mesh_eV": -0.014}}, {"height_ang": -10.29, "role": "the reference", "stands_at_eV": 0.0, "r2SCAN": {"without_the_guest": {"neighbours_ang": "12 Pt at 2.787", "bader_charge_e": 0.0}, "neighbours_ang": "10 Pt at 2.774, 2 Pt at 2.777", "move_off_the_site_ang": 0.0, "bader_charge_e": 2.0}}], "change_in_the_fault's_energy_for_each_percent_of_those_sites_mJ_per_m2": {"about": "It's an estimate for dilute guests spread at random, with no segregation. One part sums the energies on the 6 atomic planes of Pt nearest the fault, and is uncertain by about 0.9, from the reference alone. The other is from the fault's own stress, as each per cent changes the lattice by +0.077%, taken as alike along all axes.", "r2SCAN": -10.2, "its_parts": {"from_the_sites": -13.6, "from_the_lattice": 3.3}}, "relaxation_volume_at_the_reference_from_the_cell's_pressure_r2SCAN_ang3": 3.5, "clean_fault_r2SCAN": {"energy_mJ_per_m2": 338, "expansion_along_the_normal_ang": 0.09, "volume_for_each_site_ang3": 15.37}, "perfect_crystal_r2SCAN": {"space_group": "Fm-3m (225)", "unstrained_cell_to_which_the_indices_refer": {"a_ang": 3.942, "b_ang": 3.942, "c_ang": 3.942, "alpha": 90.0, "beta": 90.0, "gamma": 90.0}, "bulk_modulus_at_fixed_shape_and_sites_GPa": 271}, "structures_r2SCAN": {"about": "The atoms are those nearest the guest, in Å from it, with z along the fault's normal.", "cell_ang": [[8.361, -4.827, 0.0], [0.0, 9.655, 0.0], [-0.167, 1.513, 22.847]], "at_a_height_of_-1.17_ang": ["Hf 0.000 0.000 0.000", "Pt -0.141 1.561 2.276", "Pt 1.282 -0.905 2.274", "Pt -1.368 -2.409 -0.067", "Pt -2.771 0.015 -0.064", "Pt -1.368 2.415 -0.047", "Pt 1.409 -2.393 -0.052", "Pt 1.415 2.411 -0.045", "Pt 2.800 0.017 -0.049", "Pt -1.364 -0.790 -2.319", "Pt 0.020 1.604 -2.309", "Pt 1.400 -0.789 -2.311", "Pt -1.543 -0.893 2.254", "Pt 2.641 1.523 2.289", "Pt -2.783 1.631 -2.359", "Pt 0.021 -3.230 -2.361", "Pt -2.938 1.514 2.280", "Pt -0.157 -3.304 2.278", "Pt 2.821 1.628 -2.356", "Pt -0.146 -0.087 4.567", "Pt 1.241 3.949 2.285", "Pt 4.040 -0.902 2.283", "Pt -4.154 -2.401 -0.074", "Pt -1.560 3.942 2.280", "Pt 2.636 -3.324 2.277", "Pt -4.162 2.432 -0.066", "Pt 0.027 -4.823 -0.065", "Pt -4.151 -0.784 -2.371", "Pt -2.755 -3.204 -2.372", "Pt -1.376 4.017 -2.365"], "at_the_reference": ["Hf 0.000 0.000 0.000", "Pt -0.001 1.600 -2.264", "Pt 1.387 2.401 0.004", "Pt 2.773 -0.003 0.002", "Pt -1.387 2.401 0.004", "Pt 1.387 0.798 2.266", "Pt -2.774 -0.003 0.002", "Pt 1.388 -0.804 -2.264", "Pt -1.388 0.798 2.267", "Pt -1.389 -0.804 -2.264", "Pt 1.386 -2.405 0.001", "Pt -1.388 -2.405 0.001", "Pt -0.001 -1.605 2.266", "Pt 2.801 1.617 -2.279", "Pt -2.802 1.617 -2.279", "Pt 0.000 3.235 2.283", "Pt 0.000 -3.239 -2.280", "Pt 2.802 -1.620 2.282", "Pt -2.803 -1.621 2.282", "Pt 1.394 0.803 -4.541", "Pt -1.397 4.009 -2.276", "Pt -1.395 0.803 -4.540", "Pt 0.000 1.608 4.542", "Pt -1.394 -0.808 4.541", "Pt 1.393 -0.807 4.541", "Pt 2.774 3.213 2.280", "Pt 4.171 -0.798 -2.276", "Pt 0.000 -1.612 -4.541", "Pt -4.171 0.795 2.279", "Pt -2.775 3.213 2.280"]}, "run_times": ["r²SCAN relaxation of the perfect crystal, in our DFT code (1 atoms): 16 s on 8 vCPUs (AMD EPYC).", "r²SCAN single points of the perfect crystal, in our DFT code (10 atoms): 279 s on 8 vCPUs (AMD EPYC).", "r²SCAN relaxations and single points along a slip, in our DFT code, 2 runs (10 atoms): 552 to 7,448 s each on 16 vCPUs (Intel Xeon, Intel Xeon 6975P-C).", "a search of a guest's sites and forms on the learned potential PET-MAD (120 atoms): 44 s on 16 vCPUs (Intel Xeon).", "r²SCAN runs of the wide cell without a guest, in our DFT code, 2 runs (120 atoms): 334 to 2,115 s each on 16 vCPUs (AMD EPYC 9755, Intel Xeon 6975P-C).", "r²SCAN relaxation and single point of a guest at one site, in our DFT code, 5 runs (120 atoms): 95 to 100 s each on one H100.", "PBEsol search for the perfect crystal's volume, in our DFT code (1 atoms): 5 s on 8 vCPUs (AMD EPYC).", "PBEsol single points on r²SCAN's structures, in our DFT code, 3 runs (120 atoms): 882 to 1,631 s each on 16 vCPUs (AMD EPYC 9755, Intel Xeon).", "RPBE search for the perfect crystal's volume, in our DFT code (1 atoms): 5 s on 8 vCPUs (AMD EPYC).", "RPBE single points on r²SCAN's structures, in our DFT code, 3 runs (120 atoms): 1,125 to 1,378 s each on 16 vCPUs (AMD EPYC 9755)."]}